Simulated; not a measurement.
{"material": "P2₁/c La₂Si₂O₇(011) on R-3m SrCN₂(01-12)", "family": "junctions of semiconductors and insulators", "design": {"substrate": "SrCN2", "film": "La2Si2O7", "fit": 1}, "method": "One abrupt interface between two stoichiometric slabs in vacuum, at 0 K, with the film strained to the substrate. Indices are on the axes of each space group's standard setting. Each crystal was relaxed beforehand in r²SCAN+rVV10 in VASP. The learned potential PET-MAD ranked its faces and endings, and with D3 chose the arrangement, and but for magnetic metals and some other magnets set the film's thinning and inner displacements and each slab's far face, which DFT holds as they are. r²SCAN+rVV10 in our DFT code (PAW, 480 eV, dipole correction) relaxed up to 6 Å on each side of the interface, and the same atoms of each slab alone, for up to three pairs of endings. The values are those of the pair with the highest work of separation less the cost of its two cuts, which is the potential's less what the bare slabs gain in DFT. Band edges are those of the unstrained bulk crystals in HSE06, plus any spin–orbit shift from r²SCAN in VASP, lined up by the atoms' potentials in each slab's middle, and followed to the interface along any field there.", "check_against_measurements": {"summary": "The valence offsets were compared with published measurements on 103 pairs, whatever face was measured, and the conduction offsets on 40, many of them derived from measured gaps. They were 0.91 and 0.93 eV off (root mean square). Half of the valence offsets were within 0.38 eV, but 19 missed by over 1 eV, and the worst by 3.9 eV. Sorted afterwards, those with a face that is said to be made neutral by a partly filled plane, or with a warning of a field, did no better than predicting no change, and those with a gap of over 6 eV were about 1.2 eV off. The work and the dipole are unchecked. About a fifth of the library was added after this comparison: most of its magnets, ordered alloys and semimetals, every crystal of over 24 atoms, and those with Pr, Nd or a noble gas.", "properties": {"valence offset": {"bar": "missed, with a mean error in a change of 0.92 eV, against a bar of 0.35 and 1.76 for predicting no change", "least_change_taken_as_resolved": "0.95 eV"}, "conduction offset": {"bar": "missed, with a mean error in a change of 0.70 eV, against a bar of 0.35 and 1.42 for predicting no change", "least_change_taken_as_resolved": "0.95 eV"}}}, "known_limit": "Our DFT code often warns that a k-mesh, which is shifted off Γ, lacks the crystal's symmetry. For 107 bulk crystals with that warning, the HSE06 gaps were within 0.1 eV of VASP's. Its effect on the slabs is untested.", "warnings": ["Only those faces of La₂Si₂O₇ that have small cells were tried, so it may have one of lower energy.", "Nothing tests how far the two crystals would react in time, or whether this interface could be grown. Other faces, endings or oxygen contents can give very different values."], "caution": "Some of these results are doubtful; see the notes after them.", "substrate": {"formula": "SrCN2", "space_group": "R-3m", "lattice_lengths_A": [3.952, 3.952, 15.122], "face": "(01-12)", "cells_in_the_ending": 1, "outer_planes_before_relaxing": "N, SrC at 0.5 Å, N at 1.0 Å", "on_the_relaxed_bare_face": "each element's outermost atom lies at a depth of 0.0 Å for N, 0.4 Å for C and 0.4 Å for Sr", "hse06_gap_eV": 4.41, "r2scan_rvv10_gap_without_spin_orbit_coupling_eV": 3.46, "spin_orbit_coupling_included": true, "bare_ionisation_energy_eV": 5.08, "bare_electron_affinity_eV": 0.68}, "film": {"formula": "La2Si2O7", "space_group": "P2_1/c", "lattice_lengths_A": [5.424, 8.746, 14.177], "face": "(011)", "cells_in_the_ending": 1, "outer_planes_before_relaxing": "La, La at 0.4 Å, O₂ at 0.9 Å, O₃ at 1.4 Å (the cut goes through a plane of La₂O, and leaves it partly filled, with La)", "on_the_relaxed_bare_face": "each element's outermost atom lies at a depth of 0.0 Å for La, 0.2 Å for O and 1.1 Å for Si", "note": "The lattice lengths are the unstrained crystal's, and the bare levels the strained film's.", "hse06_gap_eV": 6.95, "r2scan_rvv10_gap_without_spin_orbit_coupling_eV": 5.57, "spin_orbit_coupling_included": true, "bare_ionisation_energy_eV": 6.86, "bare_electron_affinity_eV": -0.09}, "fit": "1 cell of La₂Si₂O₇(011) on 4 of SrCN₂(01-12), with [100] along [01-1-1], in 87.5 Å² and 228 atoms; the film is strained by +2.1% and +0.1% in the plane and −0.9% along its normal", "values": {"valence_offset_eV": -1.54, "conduction_offset_eV": 1.0, "work_of_separation_J_per_m2": 0.94, "shortest_distance_across_A": 2.49, "interface_dipole_eV": 0.24, "alignment": "straddling (type I), with the lower conduction edge in SrCN₂ and the higher valence edge in SrCN₂"}, "standard_errors": {}, "definitions": {"valence_offset_eV": "The film's valence edge less the substrate's.", "conduction_offset_eV": "The film's conduction edge less the substrate's.", "work_of_separation_J_per_m2": "The energy to part the interface into two relaxed slabs, with the film still strained.", "shortest_distance_across_A": "The shortest distance between an atom of the substrate and one of the film.", "interface_dipole_eV": "How far joining raises the film's levels against the substrate's, from where a common vacuum level puts them."}, "search": ["the learned potential PET-MAD, with D3's dispersion, relaxed 32 placings, and has a work of separation of 1.00 J/m² for this one", "SrCN₂ ends, before relaxing and in one cell of its face, in N, SrC at 0.5 Å, N at 1.0 Å", "La₂Si₂O₇ ends, before relaxing and in one cell of its face, in La, La at 0.4 Å, O₂ at 0.9 Å, O₃ at 1.4 Å (the cut goes through a plane of La₂O, and leaves it partly filled, with La)"], "other_endings": [], "bonding": "shortest distance across 2.49 Å (O–Sr, the film's atom first); contacts within 1.17 times their covalent radii and 0.7 Å of both atoms' shortest: O–Sr 4.6 per nm² at 2.49–2.82 Å, La–N 4.6 per nm² at 2.50–2.75 Å, La–C 4.6 per nm² at 3.04–3.21 Å", "structure": {"cell_A": [[0.0, 5.533, 0.0], [-15.809, 0.0, 0.0], [0.0, 0.0, 51.84]], "symbols": "N Sr C N N Sr C N N Sr C N N Sr C N N Sr C N N Sr C N N Sr C N N Sr C N N Sr C N N Sr C N N Sr C N N Sr C N N Sr C N N Sr C N N Sr C N N Sr C N N Sr C N N Sr C N N Sr C N N Sr C N N Sr C N N Sr C N N Sr C N N Sr C N La La O O O O O La O Si O O Si O Si Si O O O La O O O O La O O O Si Si O Si O O Si O La O O O O O La La La La O O O O O La O Si O O Si O Si Si O O O La O O O O La O O O Si Si O Si O O Si O La O O O O O La La La La O O O O O La O Si O O Si O Si Si O O O La O O O O La O O O Si Si O Si O O Si O La O O O O O La La", "substrate_atoms": 96, "positions_from_the_learned_potential_A": [[-7.9, 2.3, 6.51], [-9.88, 3.84, 6.9], [-11.85, 1.14, 6.86], [-11.85, 5.49, 7.24], [-9.88, 3.76, 9.47], [-11.86, 5.4, 9.9], [-9.88, 2.62, 9.94], [-9.88, 1.5, 10.42], [-7.9, 5.19, 12.54], [-9.88, 1.3, 13.04], [-11.86, 4.07, 13.04], [-11.86, 2.94, 13.55], [-9.88, 1.07, 15.65], [-11.86, 2.71, 16.16], [-9.88, 5.48, 16.16], [-9.88, 4.35, 16.67], [-7.95, 2.52, 18.79], [-9.87, 4.25, 19.27], [-11.86, 1.45, 19.36], [-11.87, 0.33, 19.88], [-9.81, 4.05, 21.88], [-11.85, 0.06, 22.48], [-9.79, 2.93, 22.35], [-9.77, 1.81, 22.86], [-3.95, 2.3, 6.51], [-5.93, 3.84, 6.9], [-7.9, 1.14, 6.86], [-7.9, 5.49, 7.24], [-5.93, 3.76, 9.47], [-7.9, 5.4, 9.9], [-5.93, 2.62, 9.94], [-5.93, 1.5, 10.42], [-3.95, 5.19, 12.54], [-5.93, 1.3, 13.04], [-7.9, 4.07, 13.04], [-7.9, 2.94, 13.55], [-5.93, 1.07, 15.65], [-7.9, 2.71, 16.16], [-5.93, 5.48, 16.16], [-5.93, 4.35, 16.67], [-3.93, 2.52, 18.82], [-5.97, 4.14, 19.25], [-7.9, 1.42, 19.34], [-7.86, 0.32, 19.89], [-6.05, 3.83, 21.89], [-7.78, 0.12, 22.54], [-5.83, 2.71, 22.34], [-5.58, 1.61, 22.82], [-15.81, 2.3, 6.51], [-1.97, 3.84, 6.9], [-3.95, 1.14, 6.86], [-3.95, 5.49, 7.24], [-1.98, 3.76, 9.47], [-3.95, 5.4, 9.9], [-1.98, 2.62, 9.94], [-1.98, 1.5, 10.42], [-0.0, 5.19, 12.54], [-1.98, 1.3, 13.04], [-3.95, 4.07, 13.04], [-3.95, 2.94, 13.55], [-1.98, 1.07, 15.65], [-3.95, 2.71, 16.16], [-1.98, 5.48, 16.16], [-1.98, 4.35, 16.67], [-15.78, 2.51, 18.81], [-1.93, 4.2, 19.22], [-3.96, 1.37, 19.25], [-3.98, 0.22, 19.67], [-1.83, 3.87, 21.79], [-3.95, 5.28, 22.18], [-2.01, 2.7, 22.08], [-2.24, 1.55, 22.42], [-11.85, 2.3, 6.51], [-13.83, 3.84, 6.9], [-15.81, 1.14, 6.86], [-15.81, 5.49, 7.24], [-13.83, 3.76, 9.47], [-15.81, 5.4, 9.9], [-13.83, 2.62, 9.94], [-13.83, 1.5, 10.42], [-11.86, 5.19, 12.54], [-13.83, 1.3, 13.04], [0.0, 4.07, 13.04], [-15.81, 2.94, 13.55], [-13.83, 1.07, 15.65], [0.0, 2.71, 16.16], [-13.83, 5.48, 16.16], [-13.83, 4.35, 16.67], [-11.85, 2.57, 18.84], [-13.84, 4.22, 19.32], [-15.79, 1.42, 19.38], [-15.79, 0.32, 19.93], [-13.89, 4.01, 22.02], [-0.12, 0.08, 22.57], [-13.93, 2.86, 22.44], [-13.96, 1.73, 22.93], [-1.6, 5.19, 45.33], [-7.67, 5.41, 45.16], [-15.76, 3.62, 45.16], [-15.52, 0.93, 44.8], [-8.01, 2.17, 44.94], [-9.67, 4.99, 44.61], [-2.79, 1.41, 44.71], [-13.58, 4.96, 44.2], [-6.24, 3.91, 43.99], [-15.57, 2.4, 44.08], [-2.93, 3.98, 43.91], [-5.98, 1.12, 43.9], [-6.92, 2.45, 43.79], [-11.71, 0.83, 43.53], [-2.61, 2.43, 43.46], [-10.68, 5.12, 43.35], [-14.2, 2.78, 43.33], [-11.68, 3.84, 43.21], [-1.02, 2.4, 43.04], [-4.67, 5.22, 42.57], [-7.52, 2.41, 42.24], [-3.49, 1.93, 42.21], [-13.94, 0.11, 42.14], [-9.74, 5.24, 42.02], [-12.58, 2.28, 41.64], [-0.41, 5.0, 41.07], [-5.58, 3.71, 40.9], [-3.07, 4.71, 40.84], [-6.65, 2.48, 40.87], [-14.64, 5.21, 40.76], [-5.79, 1.1, 40.6], [-10.17, 5.2, 40.46], [-11.21, 0.9, 40.12], [-14.01, 3.86, 40.11], [-1.68, 4.98, 40.09], [-10.98, 3.84, 40.03], [-3.6, 2.37, 39.91], [-14.31, 0.92, 39.75], [-7.54, 2.83, 39.58], [-8.9, 5.5, 39.52], [-1.76, 0.81, 39.19], [-1.6, 3.75, 38.99], [-6.63, 5.08, 38.8], [-9.57, 2.29, 38.65], [-12.58, 5.15, 38.35], [-15.52, 2.34, 38.2], [-4.73, 3.68, 38.01], [-4.57, 1.08, 37.8], [-13.25, 1.92, 37.48], [-14.61, 4.59, 37.42], [-7.84, 0.97, 37.25], [-2.74, 5.05, 37.09], [-11.17, 3.59, 36.97], [-4.66, 2.44, 36.9], [-8.14, 3.57, 36.89], [-10.94, 0.99, 36.88], [-11.97, 2.23, 36.54], [-0.55, 0.81, 36.44], [-7.53, 2.21, 36.23], [-15.51, 4.98, 36.15], [-3.31, 2.78, 36.09], [-0.75, 3.73, 36.02], [-5.95, 2.41, 35.92], [-9.47, 5.11, 35.45], [-12.39, 2.24, 34.97], [-8.32, 1.76, 34.89], [-2.88, 0.1, 34.89], [-14.61, 5.16, 34.81], [-1.73, 2.29, 34.33], [-5.25, 4.99, 33.86], [-10.45, 3.67, 33.76], [-7.89, 4.62, 33.69], [-11.49, 2.42, 33.63], [-3.66, 5.19, 33.56], [-10.64, 1.05, 33.35], [-15.03, 5.17, 33.24], [-0.26, 0.87, 32.9], [-3.06, 3.83, 32.89], [-6.54, 4.95, 32.88], [-0.03, 3.81, 32.81], [-8.45, 2.34, 32.7], [-3.36, 0.89, 32.53], [-12.4, 2.8, 32.36], [-13.75, 5.47, 32.3], [-6.62, 0.78, 31.97], [-6.46, 3.72, 31.77], [-11.49, 5.05, 31.58], [-14.42, 2.26, 31.43], [-1.63, 5.12, 31.13], [-4.56, 2.32, 30.98], [-9.59, 3.65, 30.79], [-9.43, 1.05, 30.58], [-2.3, 1.89, 30.26], [-3.65, 4.56, 30.2], [-12.69, 0.94, 30.03], [-7.59, 5.02, 29.87], [-0.22, 3.56, 29.75], [-9.52, 2.41, 29.7], [-13.04, 3.49, 29.61], [-15.79, 0.97, 29.71], [-1.02, 2.19, 29.33], [-5.36, 0.78, 29.17], [-12.39, 2.14, 28.96], [-4.52, 4.93, 28.9], [-8.14, 2.71, 28.95], [-5.62, 3.73, 28.9], [-10.77, 2.38, 28.68], [-14.43, 5.09, 28.17], [-1.5, 2.12, 27.8], [-13.0, 1.62, 27.57], [-7.82, 0.05, 27.59], [-3.63, 4.96, 27.53], [-6.46, 2.19, 27.26], [-10.13, 5.09, 26.47], [-15.38, 3.52, 26.63], [-12.73, 4.38, 26.7], [-0.58, 2.24, 26.46], [-8.46, 4.98, 26.25], [-15.37, 0.97, 26.3], [-4.3, 4.98, 26.0], [-5.13, 0.83, 25.97], [-8.12, 3.44, 25.94], [-11.58, 4.88, 25.72], [-5.1, 3.59, 25.87], [-13.6, 2.41, 25.48], [-8.19, 0.43, 25.0], [-1.48, 2.39, 25.16], [-3.33, 5.09, 24.7], [-11.86, 0.74, 24.94], [-11.46, 3.7, 24.6], [-3.61, 2.16, 24.63], [-9.88, 2.05, 25.32]], "relaxed_positions_A": [[-7.9, 2.3, 6.51], [-9.88, 3.84, 6.9], [-11.85, 1.14, 6.86], [-11.85, 5.49, 7.24], [-9.88, 3.76, 9.47], [-11.86, 5.4, 9.9], [-9.88, 2.62, 9.94], [-9.88, 1.5, 10.42], [-7.9, 5.19, 12.54], [-9.88, 1.3, 13.04], [-11.86, 4.07, 13.04], [-11.86, 2.94, 13.55], [-9.88, 1.07, 15.65], [-11.86, 2.71, 16.16], [-9.88, 5.48, 16.16], [-9.88, 4.35, 16.67], [-7.97, 2.49, 18.75], [-9.87, 4.23, 19.27], [-11.87, 1.42, 19.34], [-11.88, 0.3, 19.84], [-9.79, 4.01, 21.84], [-11.86, 0.01, 22.46], [-9.79, 2.87, 22.27], [-9.79, 1.73, 22.74], [-3.95, 2.3, 6.51], [-5.93, 3.84, 6.9], [-7.9, 1.14, 6.86], [-7.9, 5.49, 7.24], [-5.93, 3.76, 9.47], [-7.9, 5.4, 9.9], [-5.93, 2.62, 9.94], [-5.93, 1.5, 10.42], [-3.95, 5.19, 12.54], [-5.93, 1.3, 13.04], [-7.9, 4.07, 13.04], [-7.9, 2.94, 13.55], [-5.93, 1.07, 15.65], [-7.9, 2.71, 16.16], [-5.93, 5.48, 16.16], [-5.93, 4.35, 16.67], [-3.93, 2.49, 18.8], [-5.97, 4.09, 19.23], [-7.91, 1.39, 19.3], [-7.84, 0.29, 19.84], [-6.05, 3.79, 21.83], [-7.77, 0.08, 22.5], [-5.82, 2.66, 22.28], [-5.57, 1.55, 22.74], [-15.81, 2.3, 6.51], [-1.97, 3.84, 6.9], [-3.95, 1.14, 6.86], [-3.95, 5.49, 7.24], [-1.98, 3.76, 9.47], [-3.95, 5.4, 9.9], [-1.98, 2.62, 9.94], [-1.98, 1.5, 10.42], [0.0, 5.19, 12.54], [-1.98, 1.3, 13.04], [-3.95, 4.07, 13.04], [-3.95, 2.94, 13.55], [-1.98, 1.07, 15.65], [-3.95, 2.71, 16.16], [-1.98, 5.48, 16.16], [-1.98, 4.35, 16.67], [-15.78, 2.49, 18.78], [-1.92, 4.18, 19.21], [-3.96, 1.33, 19.22], [-3.99, 0.17, 19.63], [-1.81, 3.86, 21.76], [-3.94, 5.23, 22.17], [-2.03, 2.68, 22.02], [-2.28, 1.52, 22.32], [-11.85, 2.3, 6.51], [-13.83, 3.84, 6.9], [-15.81, 1.14, 6.86], [-15.81, 5.49, 7.24], [-13.83, 3.76, 9.47], [-15.81, 5.4, 9.9], [-13.83, 2.62, 9.94], [-13.83, 1.5, 10.42], [-11.86, 5.19, 12.54], [-13.83, 1.3, 13.04], [0.0, 4.07, 13.04], [-15.81, 2.94, 13.55], [-13.83, 1.07, 15.65], [0.0, 2.71, 16.16], [-13.83, 5.48, 16.16], [-13.83, 4.35, 16.67], [-11.86, 2.54, 18.83], [-13.86, 4.18, 19.35], [-15.79, 1.4, 19.35], [-15.8, 0.31, 19.92], [-13.94, 4.0, 22.03], [-0.16, 0.09, 22.63], [-13.95, 2.84, 22.42], [-13.96, 1.69, 22.87], [-1.59, 5.17, 45.29], [-7.66, 5.39, 45.11], [-15.75, 3.6, 45.12], [-15.51, 0.91, 44.76], [-8.0, 2.15, 44.89], [-9.67, 4.97, 44.56], [-2.78, 1.39, 44.66], [-13.57, 4.94, 44.15], [-6.23, 3.89, 43.95], [-15.56, 2.38, 44.04], [-2.93, 3.96, 43.86], [-5.97, 1.1, 43.86], [-6.91, 2.43, 43.74], [-11.7, 0.81, 43.48], [-2.6, 2.42, 43.41], [-10.67, 5.1, 43.31], [-14.19, 2.77, 43.28], [-11.67, 3.82, 43.17], [-1.01, 2.38, 42.99], [-4.66, 5.2, 42.52], [-7.51, 2.39, 42.2], [-3.48, 1.91, 42.17], [-13.93, 0.09, 42.09], [-9.73, 5.22, 41.97], [-12.57, 2.26, 41.59], [-0.4, 4.99, 41.03], [-5.57, 3.69, 40.85], [-3.06, 4.7, 40.79], [-6.64, 2.46, 40.82], [-14.63, 5.19, 40.71], [-5.79, 1.08, 40.56], [-10.17, 5.18, 40.41], [-11.2, 0.88, 40.07], [-14.0, 3.84, 40.06], [-1.67, 4.96, 40.05], [-10.97, 3.82, 39.98], [-3.59, 2.35, 39.87], [-14.3, 0.9, 39.71], [-7.53, 2.81, 39.53], [-8.89, 5.48, 39.47], [-1.76, 0.79, 39.15], [-1.59, 3.73, 38.94], [-6.62, 5.06, 38.75], [-9.56, 2.27, 38.6], [-12.57, 5.13, 38.31], [-15.51, 2.33, 38.16], [-4.73, 3.66, 37.96], [-4.56, 1.06, 37.75], [-13.24, 1.9, 37.43], [-14.6, 4.57, 37.37], [-7.83, 0.96, 37.2], [-2.73, 5.03, 37.04], [-11.16, 3.57, 36.93], [-4.65, 2.43, 36.86], [-8.13, 3.55, 36.84], [-10.93, 0.97, 36.84], [-11.97, 2.21, 36.49], [-0.54, 0.79, 36.39], [-7.52, 2.19, 36.18], [-15.51, 4.96, 36.1], [-3.3, 2.76, 36.04], [-0.74, 3.71, 35.97], [-5.94, 2.39, 35.87], [-9.46, 5.09, 35.4], [-12.38, 2.22, 34.93], [-8.31, 1.74, 34.84], [-2.87, 0.08, 34.85], [-14.6, 5.14, 34.76], [-1.72, 2.27, 34.28], [-5.24, 4.97, 33.82], [-10.44, 3.65, 33.71], [-7.88, 4.6, 33.64], [-11.48, 2.4, 33.59], [-3.66, 5.17, 33.51], [-10.63, 1.03, 33.3], [-15.02, 5.15, 33.19], [-0.25, 0.86, 32.85], [-3.05, 3.81, 32.85], [-6.53, 4.93, 32.83], [-0.02, 3.79, 32.76], [-8.44, 2.33, 32.65], [-3.35, 0.87, 32.49], [-12.39, 2.78, 32.31], [-13.75, 5.45, 32.26], [-6.61, 0.76, 31.93], [-6.45, 3.7, 31.73], [-11.48, 5.03, 31.53], [-14.42, 2.24, 31.38], [-1.62, 5.1, 31.09], [-4.55, 2.3, 30.94], [-9.58, 3.63, 30.74], [-9.42, 1.03, 30.54], [-2.29, 1.87, 30.21], [-3.64, 4.54, 30.15], [-12.69, 0.93, 29.98], [-7.59, 5.0, 29.82], [-0.21, 3.54, 29.71], [-9.51, 2.4, 29.66], [-13.04, 3.46, 29.54], [-15.78, 0.95, 29.66], [-1.01, 2.17, 29.28], [-5.34, 0.77, 29.11], [-12.38, 2.12, 28.91], [-4.5, 4.91, 28.85], [-8.12, 2.69, 28.9], [-5.61, 3.72, 28.85], [-10.76, 2.37, 28.62], [-14.43, 5.05, 28.14], [-1.49, 2.09, 27.74], [-12.99, 1.58, 27.52], [-7.78, 0.03, 27.53], [-3.62, 4.93, 27.47], [-6.44, 2.18, 27.23], [-10.12, 5.1, 26.43], [-15.39, 3.49, 26.56], [-12.72, 4.35, 26.64], [-0.57, 2.21, 26.39], [-8.46, 4.96, 26.2], [-15.36, 0.94, 26.2], [-4.28, 4.97, 25.95], [-5.07, 0.84, 25.9], [-8.14, 3.41, 25.9], [-11.57, 4.86, 25.67], [-5.13, 3.6, 25.8], [-13.59, 2.38, 25.45], [-8.19, 0.4, 24.93], [-1.49, 2.34, 25.09], [-3.31, 5.02, 24.64], [-11.86, 0.71, 24.89], [-11.43, 3.69, 24.54], [-3.62, 2.19, 24.57], [-9.86, 2.03, 25.23]], "largest_force_eV_per_A": 0.065}, "notes_on_the_results": {"warnings": ["Alone, the slab of La₂Si₂O₇ has states deep in its gap, as a face that isn't fully reconstructed does. Its bare levels, the dipole and the work may therefore be far from a real surface's, and so may the line-up where the crystals hardly bond.", "The joined cell has rearranged, moving an atom of La in La₂Si₂O₇ by 1.6 Å, and another search could end elsewhere.", "Alone, the slab of La₂Si₂O₇ has rearranged, moving an atom of La by 2.4 Å. Its bare levels are that slab's, and the work is measured against it."]}, "run_times": ["structure search with the learned potential PET-MAD and D3 (228 atoms): 806 s on 16 vCPUs (AMD EPYC).", "r²SCAN+rVV10 potentials and edges of a bulk crystal in our DFT code, 2 runs (4 to 44 atoms): 8 to 11 s each on 16 vCPUs (AMD EPYC).", "HSE06 band edges of a bulk crystal in our DFT code (4 atoms): 6 s on 16 vCPUs (AMD EPYC).", "HSE06 band edges of a bulk crystal in our DFT code (44 atoms): 19 s on 60 vCPUs (AMD EPYC).", "r²SCAN+rVV10 relaxation of a slab in our DFT code, 3 runs (96 to 228 atoms): 67 to 2,212 s each on 16 vCPUs (AMD EPYC, Intel Xeon).", "r²SCAN+rVV10 single point of a slab in our DFT code, 3 runs (96 to 228 atoms): 35 to 540 s each on 16 vCPUs (AMD EPYC, Intel Xeon)."]}